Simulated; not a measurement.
{"material": "amorphous As₅₆Te₄₄", "family": "chalcogenide glasses", "design": {"Ge": 0, "As": 56, "Sb": 0, "Si": 0, "Ga": 0, "chalcogens": {"Te": 100}}, "nominal_atomic_percent": {"As": 56, "Te": 44.0}, "method": "One small cell of this glass, which a learned potential quenched from the melt. r²SCAN-D3 in the DFT code relaxed the atoms without spin, in a cell whose volume the potential had set, and HSE06 was run on the result. A gap lies between a cell's highest filled and lowest empty levels at Γ. The gap without tail states leaves about four orbitals per hundred atoms out of each band. The formation energy is from the elements' crystals, with no correction. The quench is many orders of magnitude faster than any real melt's, and the glass has no hydrogen or pores, so a deposited film may be denser or lighter. This composition may crystallise or unmix when it is really melted. In tests r²SCAN-D3 lowered the potential's resting cells by 20 to 75 meV/atom, so the potential's structures are approximate.", "check_against_measurements": "None of these values has been checked against measurements.", "atoms_in_the_cell": {"As": 46, "Te": 36}, "shows_crystalline_order": false, "formation_energy_ev_per_atom": 0.121, "r2scan_gap_ev": 0.638, "r2scan_gap_without_tail_states_ev": 1.056, "hse06_gap_ev": 0.864, "hse06_gap_without_tail_states_ev": 1.376, "relaxation": {"converged": true, "steps": 19, "energy_change_ev": -2.209, "largest_force_left_ev_per_angstrom": 0.058}, "structure_from_the_learned_potential": {"cubic_cell_side_angstrom": 13.638, "positions_angstrom": {"As": [[12.861, 8.928, 0.741], [1.345, 8.818, 13.06], [8.723, 5.128, 7.363], [11.148, 5.634, 7.283], [10.108, 8.179, 1.44], [7.349, 0.65, 4.487], [7.361, 4.454, 11.795], [3.394, 0.026, 10.66], [6.713, 13.305, 9.625], [6.107, 3.235, 2.986], [5.261, 2.941, 6.206], [5.39, 13.216, 3.392], [7.715, 10.764, 1.449], [4.882, 4.9, 11.461], [12.333, 2.578, 0.789], [1.218, 11.334, 3.323], [2.382, 8.974, 5.312], [10.875, 1.723, 6.481], [7.577, 5.726, 0.298], [4.8, 6.153, 5.229], [7.021, 7.729, 12.603], [12.055, 3.841, 5.81], [11.092, 10.674, 8.744], [1.561, 5.472, 0.553], [2.382, 7.717, 1.399], [6.109, 0.66, 6.613], [9.274, 9.796, 13.375], [12.816, 11.263, 1.445], [5.464, 11.087, 12.276], [1.907, 6.317, 10.408], [12.579, 9.563, 10.488], [0.386, 6.63, 12.336], [10.054, 5.914, 0.295], [0.326, 8.065, 2.768], [5.377, 1.586, 10.477], [3.246, 1.909, 5.156], [4.801, 11.738, 9.962], [9.406, 12.198, 2.652], [4.658, 6.964, 12.824], [12.403, 0.845, 8.314], [12.477, 3.066, 9.448], [7.97, 6.557, 10.615], [11.187, 10.597, 3.193], [4.176, 1.675, 2.87], [1.129, 11.677, 7.964], [4.129, 13.244, 5.559]], "Te": [[3.896, 3.11, 13.13], [2.367, 0.406, 8.226], [8.236, 5.312, 4.759], [3.596, 8.338, 10.863], [10.886, 7.546, 5.483], [4.496, 5.299, 2.711], [4.942, 8.724, 4.503], [7.399, 12.849, 12.137], [12.378, 1.156, 3.041], [3.547, 10.591, 2.059], [10.993, 11.845, 13.135], [1.348, 0.201, 2.531], [12.366, 11.991, 5.098], [13.283, 5.578, 2.335], [8.378, 11.943, 5.069], [0.092, 7.673, 8.962], [7.8, 8.515, 2.815], [9.708, 2.187, 0.499], [4.252, 3.201, 8.639], [8.739, 9.785, 9.605], [2.264, 6.419, 6.007], [7.2, 9.024, 7.417], [0.509, 3.814, 7.537], [10.547, 6.602, 11.472], [3.582, 12.446, 13.563], [9.924, 3.415, 3.67], [6.401, 2.225, 0.537], [5.826, 6.87, 8.427], [12.874, 9.364, 6.268], [0.822, 2.843, 11.198], [0.79, 11.442, 10.57], [8.883, 2.58, 7.964], [13.233, 0.827, 12.656], [3.194, 10.11, 7.549], [9.566, 2.332, 11.383], [10.572, 13.152, 9.638]]}}, "structure_relaxed_by_dft": {"cubic_cell_side_angstrom": 13.638, "positions_angstrom": {"As": [[12.967, 8.877, 0.75], [1.449, 8.664, 13.026], [8.636, 5.428, 7.433], [11.061, 5.811, 7.227], [10.303, 8.089, 1.531], [7.165, 0.321, 4.808], [7.48, 4.508, 11.942], [3.641, 0.031, 10.618], [6.946, 13.093, 9.586], [6.179, 3.237, 3.205], [5.382, 2.581, 6.345], [5.248, 13.177, 3.441], [7.978, 10.839, 1.26], [5.027, 4.828, 11.641], [12.412, 2.541, 0.541], [1.05, 11.203, 3.312], [2.131, 9.032, 5.412], [10.836, 2.057, 6.345], [7.656, 5.829, 0.414], [4.606, 6.147, 5.251], [7.073, 7.82, 12.662], [11.807, 4.156, 5.52], [10.531, 10.936, 8.629], [1.76, 5.26, 0.521], [2.53, 7.589, 1.362], [5.715, 0.184, 6.816], [9.372, 9.497, 13.337], [12.971, 11.231, 1.476], [5.356, 11.102, 12.285], [2.003, 6.191, 10.306], [11.935, 9.873, 10.4], [0.57, 6.456, 12.308], [10.118, 5.86, 0.358], [0.42, 7.942, 2.749], [5.666, 1.478, 10.448], [3.206, 2.037, 5.243], [4.905, 11.689, 9.895], [9.466, 12.223, 2.743], [4.735, 6.963, 12.866], [12.549, 1.31, 7.995], [12.524, 3.336, 9.349], [7.996, 6.579, 10.657], [11.254, 10.607, 3.195], [4.225, 1.758, 3.006], [1.043, 11.827, 8.042], [3.677, 13.218, 5.472]], "Te": [[4.268, 2.957, 13.358], [2.365, 0.468, 8.372], [8.137, 5.909, 4.848], [3.719, 8.267, 10.785], [10.707, 7.797, 5.538], [4.469, 5.202, 2.769], [4.904, 8.711, 4.726], [7.234, 12.951, 12.265], [12.628, 1.465, 2.971], [3.327, 10.566, 1.941], [11.024, 11.322, 12.469], [1.407, 0.163, 2.81], [12.337, 11.794, 5.264], [13.53, 5.399, 2.327], [8.288, 11.608, 4.983], [0.035, 7.296, 9.05], [7.822, 8.58, 2.579], [10.179, 1.193, 0.012], [4.636, 3.354, 8.727], [8.445, 9.82, 9.649], [2.074, 6.465, 6.029], [6.678, 9.103, 7.351], [0.532, 3.625, 7.359], [10.477, 6.575, 11.488], [3.223, 12.259, 13.329], [9.596, 3.902, 3.77], [6.75, 2.344, 0.771], [5.328, 7.053, 8.607], [13.035, 9.245, 6.644], [0.958, 3.049, 10.98], [0.444, 11.403, 10.551], [8.721, 2.866, 7.751], [0.647, 1.198, 12.983], [3.101, 10.263, 7.528], [9.487, 2.05, 11.124], [10.71, 13.526, 9.545]]}}, "run_times": ["a learned potential's quench at 0.5 K/ps in LAMMPS, 4 melts to a run, 4 runs (400 atoms): 4,538 to 5,617 s each on 4 vCPUs (AMD EPYC, Intel Xeon).", "a learned potential's quench of 6 small cells in LAMMPS (79 atoms): 221 s on 4 vCPUs (AMD EPYC).", "r²SCAN-D3 relaxation, 6 runs (79 to 82 atoms): 166 to 471 s each on 16 vCPUs (AMD EPYC, Intel Xeon).", "r²SCAN-D3 single point, 6 runs (79 to 82 atoms): 13 to 16 s each on 16 vCPUs (Intel Xeon).", "HSE06 single point, 6 runs (79 to 82 atoms): 32 to 112 s each on 16 vCPUs (Intel Xeon)."]}